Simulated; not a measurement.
{"series": "Interstitials diffusing along the coincidence interface of B20 CoSi(001) with N-terminated TiN(111)", "what_changes": "the moving element", "about": "These values are gathered from the members' own records, and the series may have further members that aren't given here. A pair of members is compared in the methods that have both. The methods disagree on it if two put it in opposite orders, each by more than any stated margin, and it's otherwise too close to tell if one is within that margin. Signs are counted likewise. A percentage is null where the mean size is within the margin. Agreement between methods doesn't show that they're right.", "quantities": [{"quantity": "migration barrier in the easiest direction, in eV", "methods_and_checks": ["r²SCAN forms and saddles in the DFT code, from a learned potential's search, with the other methods as single points on those structures, scaled to their own lattices. They're at 0 K, with one defect in a small periodic cell. Each migration barrier counts from the lowest state in its own cell, so an interface that binds the mover can have a higher one than the crystal and still carry more. A migration barrier leaves out the cost of forming the defect. Antisites weren't sought beside a guest, while one of the host's own defects stands for any small group that was found with that atom less or more. Guests weren't tried inside the liner or cap. This sort missed its lab check, of activation energies along wires' interfaces. Differences between liners or caps were off by 0.39 eV, or 128% of their measured size. Real liners and caps are often amorphous, and ours are crystals."], "members": [{"member": "H as an interstitial", "note": "For H as an interstitial, at the interface: its lowest form also has Si of the clean cell over 0.7 Å from any site, as when the guest pushes an atom aside or takes its place, or the other material flexes. Its routes don't pass that form, so its barriers assume equilibrium between the forms, and leaving it may take more. For H as an interstitial, at the interface: in r²SCAN, the cell without the defect is magnetic, which may be an artefact. For H as an interstitial, at the interface: the final single point at its lowest form is magnetic, which lowers it by 0.80 eV in r²SCAN, and it wasn't relaxed in that state. For H as an interstitial, at the interface: the final single point at its highest point along [100] is magnetic, which lowers it by 0.59 eV in r²SCAN, and it wasn't relaxed in that state. For H as an interstitial, at the interface: the final single points moved its barrier along [100] by +0.19 eV, or 16%, so another route might be lower at their settings. In RPBE, no value that counts from the lowest state at the interface is given. Another form or spin state lies over 0.05 eV below r²SCAN's lowest there, in that method. r²SCAN gives CoSi moments here that are probably that functional's error, and which have moved its values at such interfaces by up to about 30%. So the other methods are the better guide.", "r²SCAN": 1.22, "PBEsol": 1.04}, {"member": "C as an interstitial", "note": "For C as an interstitial, at the interface: in r²SCAN, the cell without the defect is magnetic, which may be an artefact. For C as an interstitial, at the interface: the final single point at its lowest form is magnetic, which lowers it by 0.58 eV in r²SCAN, and it wasn't relaxed in that state. For C as an interstitial, at the interface: the final single point at its highest point along [100] is magnetic, which lowers it by 0.53 eV in r²SCAN, and it wasn't relaxed in that state. r²SCAN gives CoSi moments here that are probably that functional's error, and which have moved its values at such interfaces by up to about 30%. So the other methods are the better guide.", "r²SCAN": 2.74, "PBEsol": 2.17, "RPBE": 2.6}, {"member": "N as an interstitial", "note": "For N as an interstitial, at the interface: in r²SCAN, the cell without the defect is magnetic, which may be an artefact. For N as an interstitial, at the interface: the final single point at its lowest form is magnetic, which lowers it by 0.63 eV in r²SCAN, and it wasn't relaxed in that state. For N as an interstitial, at the interface: the final single point at its highest point along [100] is magnetic, which lowers it by 0.50 eV in r²SCAN, and it wasn't relaxed in that state. r²SCAN gives CoSi moments here that are probably that functional's error, and which have moved its values at such interfaces by up to about 30%. So the other methods are the better guide.", "r²SCAN": 2.48, "PBEsol": 1.86, "RPBE": 1.96}, {"member": "O as an interstitial", "note": "For O as an interstitial, at the interface: in r²SCAN, the cell without the defect is magnetic, which may be an artefact. For O as an interstitial, at the interface: the final single point at its lowest form is magnetic, which lowers it by 0.80 eV in r²SCAN, and it wasn't relaxed in that state. For O as an interstitial, at the interface: the final single point at its highest point along [100] is magnetic, which lowers it by 0.69 eV in r²SCAN, and it wasn't relaxed in that state. r²SCAN gives CoSi moments here that are probably that functional's error, and which have moved its values at such interfaces by up to about 30%. So the other methods are the better guide.", "r²SCAN": 2.2, "PBEsol": 1.84, "RPBE": 1.84}, {"member": "the Si interstitial", "note": "At the interface its lowest form is Si on Co and what that has displaced, which in r²SCAN is 0.11 eV under the lowest listed one with no antisite. In the perfect crystal its lowest form is Si on Co and what that has displaced, which in r²SCAN is 0.55 eV under the lowest listed one with no antisite. For the Si interstitial, at the interface: its lowest form has an atom on another element's site, and might come apart. For the Si interstitial, at the interface: in r²SCAN, the cell without the defect is magnetic, which may be an artefact. For the Si interstitial, at the interface: the final single point at its lowest form is magnetic, which lowers it by 0.70 eV in r²SCAN, and it wasn't relaxed in that state. For the Si interstitial, at the interface: the final single point at its highest point along [100] is magnetic, which lowers it by 0.60 eV in r²SCAN, and it wasn't relaxed in that state. r²SCAN gives CoSi moments here that are probably that functional's error, and which have moved its values at such interfaces by up to about 30%. So the other methods are the better guide.", "r²SCAN": 1.54, "PBEsol": 1.19, "RPBE": 1.5}, {"member": "the Co interstitial", "note": "For the Co interstitial, at the interface: its route along [100] passes a form with an atom on another element's site, and such routes weren't sought systematically. For the Co interstitial, at the interface: in r²SCAN, the cell without the defect is magnetic, which may be an artefact. For the Co interstitial, at the interface: the final single point at its lowest form is magnetic, which lowers it by 0.62 eV in r²SCAN, and it wasn't relaxed in that state. For the Co interstitial, at the interface: the final single point at its highest point along [100] is magnetic, which lowers it by 0.87 eV in r²SCAN, and it wasn't relaxed in that state. For the Co interstitial, at the interface: its highest hop along [100] moves 4 atoms at once, by 7.8 Å in all, in a cell only 8.8 Å wide, so its barrier may depend on that width. r²SCAN gives CoSi moments here that are probably that functional's error, and which have moved its values at such interfaces by up to about 30%. So the other methods are the better guide.", "r²SCAN": 2.13, "PBEsol": 2.45, "RPBE": 2.07}], "agreement": {"margin": 0.05, "all methods": {"on_each_member's_sign": {"agree": 6, "disagree": 0}, "on_each_pair's_order": {"agree": 11, "disagree": 3, "too_close_to_tell": 1}}, "PBEsol against r²SCAN": {"on_each_member's_sign": {"agree": 6, "disagree": 0}, "on_each_pair's_order": {"agree": 11, "disagree": 3, "too_close_to_tell": 1}, "mean_difference": -0.293, "mean_absolute_difference_as_percent_of_the_mean_size": 19.5, "mean_absolute_difference_in_changes_between_members_as_percent_of_their_mean_size": 56.1}, "RPBE against r²SCAN": {"on_each_member's_sign": {"agree": 5, "disagree": 0}, "on_each_pair's_order": {"agree": 8, "disagree": 2}, "mean_difference": -0.224, "mean_absolute_difference_as_percent_of_the_mean_size": 10.1, "mean_absolute_difference_in_changes_between_members_as_percent_of_their_mean_size": 45.8}}}, {"quantity": "segregation energy of the lowest state, in eV (negative where it's bound)", "methods_and_checks": [{"for": ["H as an interstitial", "C as an interstitial", "N as an interstitial", "O as an interstitial"], "about": "r²SCAN forms and saddles in the DFT code, from a learned potential's search, with the other methods as single points on those structures, scaled to their own lattices. They're at 0 K, with one defect in a small periodic cell. Each migration barrier counts from the lowest state in its own cell, so an interface that binds the mover can have a higher one than the crystal and still carry more. A migration barrier leaves out the cost of forming the defect. Antisites weren't sought beside a guest, while one of the host's own defects stands for any small group that was found with that atom less or more. Guests weren't tried inside the liner or cap. This sort missed its lab check, of activation energies along wires' interfaces. Differences between liners or caps were off by 0.39 eV, or 128% of their measured size. Real liners and caps are often amorphous, and ours are crystals."}, {"for": ["the Si interstitial", "the Co interstitial"], "about": "r²SCAN forms and saddles in the DFT code, from a learned potential's search, with the other methods as single points on those structures, scaled to their own lattices. They're at 0 K, with one defect in a small periodic cell. Each migration barrier counts from the lowest state in its own cell, so an interface that binds the mover can have a higher one than the crystal and still carry more. A migration barrier leaves out the cost of forming the defect. Antisites weren't sought beside a guest, while one of the host's own defects stands for any small group that was found with that atom less or more. Guests weren't tried inside the liner or cap. This sort missed its lab check, of activation energies along wires' interfaces. Differences between liners or caps were off by 0.39 eV, or 128% of their measured size. Real liners and caps are often amorphous, and ours are crystals. The perfect crystal's energy, from which a segregation energy counts, is corrected to a cell of 432 sites, by r²SCAN's change there, in every method. "}], "members": [{"member": "H as an interstitial", "note": "For H as an interstitial, at the interface: its lowest form also has Si of the clean cell over 0.7 Å from any site, as when the guest pushes an atom aside or takes its place, or the other material flexes. Its routes don't pass that form, so its barriers assume equilibrium between the forms, and leaving it may take more. For H as an interstitial, at the interface: in r²SCAN, the cell without the defect is magnetic, which may be an artefact. For H as an interstitial, at the interface: the final single point at its lowest form is magnetic, which lowers it by 0.80 eV in r²SCAN, and it wasn't relaxed in that state. For H as an interstitial, at the interface: the final single point at its highest point along [100] is magnetic, which lowers it by 0.59 eV in r²SCAN, and it wasn't relaxed in that state. For H as an interstitial, at the interface: the final single points moved its barrier along [100] by +0.19 eV, or 16%, so another route might be lower at their settings. In RPBE, no value that counts from the lowest state at the interface is given. Another form or spin state lies over 0.05 eV below r²SCAN's lowest there, in that method. r²SCAN gives CoSi moments here that are probably that functional's error, and which have moved its values at such interfaces by up to about 30%. So the other methods are the better guide.", "r²SCAN": -1.03, "PBEsol": -0.83}, {"member": "C as an interstitial", "note": "For C as an interstitial, at the interface: in r²SCAN, the cell without the defect is magnetic, which may be an artefact. For C as an interstitial, at the interface: the final single point at its lowest form is magnetic, which lowers it by 0.58 eV in r²SCAN, and it wasn't relaxed in that state. For C as an interstitial, at the interface: the final single point at its highest point along [100] is magnetic, which lowers it by 0.53 eV in r²SCAN, and it wasn't relaxed in that state. r²SCAN gives CoSi moments here that are probably that functional's error, and which have moved its values at such interfaces by up to about 30%. So the other methods are the better guide.", "r²SCAN": -3.93, "PBEsol": -3.74, "RPBE": -3.73}, {"member": "N as an interstitial", "note": "For N as an interstitial, at the interface: in r²SCAN, the cell without the defect is magnetic, which may be an artefact. For N as an interstitial, at the interface: the final single point at its lowest form is magnetic, which lowers it by 0.63 eV in r²SCAN, and it wasn't relaxed in that state. For N as an interstitial, at the interface: the final single point at its highest point along [100] is magnetic, which lowers it by 0.50 eV in r²SCAN, and it wasn't relaxed in that state. r²SCAN gives CoSi moments here that are probably that functional's error, and which have moved its values at such interfaces by up to about 30%. So the other methods are the better guide.", "r²SCAN": -3.19, "PBEsol": -2.78, "RPBE": -2.84}, {"member": "O as an interstitial", "note": "For O as an interstitial, at the interface: in r²SCAN, the cell without the defect is magnetic, which may be an artefact. For O as an interstitial, at the interface: the final single point at its lowest form is magnetic, which lowers it by 0.80 eV in r²SCAN, and it wasn't relaxed in that state. For O as an interstitial, at the interface: the final single point at its highest point along [100] is magnetic, which lowers it by 0.69 eV in r²SCAN, and it wasn't relaxed in that state. For O as an interstitial, in the perfect crystal: the final single point at its lowest form is magnetic, which lowers it by 0.09 eV in r²SCAN, and it wasn't relaxed in that state. r²SCAN gives CoSi moments here that are probably that functional's error, and which have moved its values at such interfaces by up to about 30%. So the other methods are the better guide.", "r²SCAN": -3.35, "PBEsol": -2.97, "RPBE": -3.06}, {"member": "the Si interstitial", "note": "At the interface its lowest form is Si on Co and what that has displaced, which in r²SCAN is 0.11 eV under the lowest listed one with no antisite. In the perfect crystal its lowest form is Si on Co and what that has displaced, which in r²SCAN is 0.55 eV under the lowest listed one with no antisite. For the Si interstitial, at the interface: its lowest form has an atom on another element's site, and might come apart. For the Si interstitial, at the interface: in r²SCAN, the cell without the defect is magnetic, which may be an artefact. For the Si interstitial, at the interface: the final single point at its lowest form is magnetic, which lowers it by 0.70 eV in r²SCAN, and it wasn't relaxed in that state. For the Si interstitial, at the interface: the final single point at its highest point along [100] is magnetic, which lowers it by 0.60 eV in r²SCAN, and it wasn't relaxed in that state. For the Si interstitial, in the perfect crystal: its lowest form has an atom on another element's site, and might come apart. r²SCAN gives CoSi moments here that are probably that functional's error, and which have moved its values at such interfaces by up to about 30%. So the other methods are the better guide.", "r²SCAN": -5.97, "PBEsol": -5.66, "RPBE": -5.38}, {"member": "the Co interstitial", "note": "For the Co interstitial, at the interface: its route along [100] passes a form with an atom on another element's site, and such routes weren't sought systematically. For the Co interstitial, at the interface: in r²SCAN, the cell without the defect is magnetic, which may be an artefact. For the Co interstitial, at the interface: the final single point at its lowest form is magnetic, which lowers it by 0.62 eV in r²SCAN, and it wasn't relaxed in that state. For the Co interstitial, at the interface: the final single point at its highest point along [100] is magnetic, which lowers it by 0.87 eV in r²SCAN, and it wasn't relaxed in that state. For the Co interstitial, at the interface: its highest hop along [100] moves 4 atoms at once, by 7.8 Å in all, in a cell only 8.8 Å wide, so its barrier may depend on that width. For the Co interstitial, in the perfect crystal: the final single point at its lowest form is magnetic, which lowers it by 0.38 eV in r²SCAN, 0.07 eV in PBEsol and 0.11 eV in RPBE, and it wasn't relaxed in that state. For the Co interstitial, in the perfect crystal: the final single point at its highest point in any direction is magnetic, which lowers it by 0.29 eV in r²SCAN and 0.08 eV in RPBE, and it wasn't relaxed in that state. r²SCAN gives CoSi moments here that are probably that functional's error, and which have moved its values at such interfaces by up to about 30%. So the other methods are the better guide. In the perfect crystal's larger cell, r²SCAN's final single point has forces of up to 0.58 eV/Å, so that form may lie somewhat lower.", "r²SCAN": -4.44, "PBEsol": -4.88, "RPBE": -4.22}], "agreement": {"margin": 0.05, "all methods": {"on_each_member's_sign": {"agree": 6, "disagree": 0}, "on_each_pair's_order": {"agree": 15, "disagree": 0}}, "PBEsol against r²SCAN": {"on_each_member's_sign": {"agree": 6, "disagree": 0}, "on_each_pair's_order": {"agree": 15, "disagree": 0}, "mean_difference": 0.175, "mean_absolute_difference_as_percent_of_the_mean_size": 8.8, "mean_absolute_difference_in_changes_between_members_as_percent_of_their_mean_size": 17.0}, "RPBE against r²SCAN": {"on_each_member's_sign": {"agree": 5, "disagree": 0}, "on_each_pair's_order": {"agree": 10, "disagree": 0}, "mean_difference": 0.33, "mean_absolute_difference_as_percent_of_the_mean_size": 7.9, "mean_absolute_difference_in_changes_between_members_as_percent_of_their_mean_size": 13.7}}}, {"quantity": "migration barrier in the easiest direction less the perfect crystal's, in eV", "methods_and_checks": ["r²SCAN forms and saddles in the DFT code, from a learned potential's search, with the other methods as single points on those structures, scaled to their own lattices. They're at 0 K, with one defect in a small periodic cell. Each migration barrier counts from the lowest state in its own cell, so an interface that binds the mover can have a higher one than the crystal and still carry more. A migration barrier leaves out the cost of forming the defect. Antisites weren't sought beside a guest, while one of the host's own defects stands for any small group that was found with that atom less or more. Guests weren't tried inside the liner or cap. This sort missed its lab check, of activation energies along wires' interfaces. Differences between liners or caps were off by 0.39 eV, or 128% of their measured size. Real liners and caps are often amorphous, and ours are crystals."], "members": [{"member": "H as an interstitial", "note": "For H as an interstitial, at the interface: its lowest form also has Si of the clean cell over 0.7 Å from any site, as when the guest pushes an atom aside or takes its place, or the other material flexes. Its routes don't pass that form, so its barriers assume equilibrium between the forms, and leaving it may take more. For H as an interstitial, at the interface: in r²SCAN, the cell without the defect is magnetic, which may be an artefact. For H as an interstitial, at the interface: the final single point at its lowest form is magnetic, which lowers it by 0.80 eV in r²SCAN, and it wasn't relaxed in that state. For H as an interstitial, at the interface: the final single point at its highest point along [100] is magnetic, which lowers it by 0.59 eV in r²SCAN, and it wasn't relaxed in that state. For H as an interstitial, at the interface: the final single points moved its barrier along [100] by +0.19 eV, or 16%, so another route might be lower at their settings. In RPBE, no value that counts from the lowest state at the interface is given. Another form or spin state lies over 0.05 eV below r²SCAN's lowest there, in that method. r²SCAN gives CoSi moments here that are probably that functional's error, and which have moved its values at such interfaces by up to about 30%. So the other methods are the better guide.", "r²SCAN": 0.28, "PBEsol": 0.06}, {"member": "C as an interstitial", "note": "For C as an interstitial, at the interface: in r²SCAN, the cell without the defect is magnetic, which may be an artefact. For C as an interstitial, at the interface: the final single point at its lowest form is magnetic, which lowers it by 0.58 eV in r²SCAN, and it wasn't relaxed in that state. For C as an interstitial, at the interface: the final single point at its highest point along [100] is magnetic, which lowers it by 0.53 eV in r²SCAN, and it wasn't relaxed in that state. r²SCAN gives CoSi moments here that are probably that functional's error, and which have moved its values at such interfaces by up to about 30%. So the other methods are the better guide.", "r²SCAN": 2.13, "PBEsol": 1.58, "RPBE": 2.1}, {"member": "N as an interstitial", "note": "For N as an interstitial, at the interface: in r²SCAN, the cell without the defect is magnetic, which may be an artefact. For N as an interstitial, at the interface: the final single point at its lowest form is magnetic, which lowers it by 0.63 eV in r²SCAN, and it wasn't relaxed in that state. For N as an interstitial, at the interface: the final single point at its highest point along [100] is magnetic, which lowers it by 0.50 eV in r²SCAN, and it wasn't relaxed in that state. r²SCAN gives CoSi moments here that are probably that functional's error, and which have moved its values at such interfaces by up to about 30%. So the other methods are the better guide.", "r²SCAN": 1.38, "PBEsol": 0.88, "RPBE": 1.02}, {"member": "O as an interstitial", "note": "For O as an interstitial, at the interface: in r²SCAN, the cell without the defect is magnetic, which may be an artefact. For O as an interstitial, at the interface: the final single point at its lowest form is magnetic, which lowers it by 0.80 eV in r²SCAN, and it wasn't relaxed in that state. For O as an interstitial, at the interface: the final single point at its highest point along [100] is magnetic, which lowers it by 0.69 eV in r²SCAN, and it wasn't relaxed in that state. For O as an interstitial, in the perfect crystal: the final single point at its lowest form is magnetic, which lowers it by 0.09 eV in r²SCAN, and it wasn't relaxed in that state. r²SCAN gives CoSi moments here that are probably that functional's error, and which have moved its values at such interfaces by up to about 30%. So the other methods are the better guide.", "r²SCAN": 1.09, "PBEsol": 0.87, "RPBE": 0.91}, {"member": "the Si interstitial", "note": "At the interface its lowest form is Si on Co and what that has displaced, which in r²SCAN is 0.11 eV under the lowest listed one with no antisite. In the perfect crystal its lowest form is Si on Co and what that has displaced, which in r²SCAN is 0.55 eV under the lowest listed one with no antisite. For the Si interstitial, at the interface: its lowest form has an atom on another element's site, and might come apart. For the Si interstitial, at the interface: in r²SCAN, the cell without the defect is magnetic, which may be an artefact. For the Si interstitial, at the interface: the final single point at its lowest form is magnetic, which lowers it by 0.70 eV in r²SCAN, and it wasn't relaxed in that state. For the Si interstitial, at the interface: the final single point at its highest point along [100] is magnetic, which lowers it by 0.60 eV in r²SCAN, and it wasn't relaxed in that state. For the Si interstitial, in the perfect crystal: its lowest form has an atom on another element's site, and might come apart. r²SCAN gives CoSi moments here that are probably that functional's error, and which have moved its values at such interfaces by up to about 30%. So the other methods are the better guide.", "r²SCAN": 0.74, "PBEsol": 0.43, "RPBE": 0.81}, {"member": "the Co interstitial", "note": "For the Co interstitial, at the interface: its route along [100] passes a form with an atom on another element's site, and such routes weren't sought systematically. For the Co interstitial, at the interface: in r²SCAN, the cell without the defect is magnetic, which may be an artefact. For the Co interstitial, at the interface: the final single point at its lowest form is magnetic, which lowers it by 0.62 eV in r²SCAN, and it wasn't relaxed in that state. For the Co interstitial, at the interface: the final single point at its highest point along [100] is magnetic, which lowers it by 0.87 eV in r²SCAN, and it wasn't relaxed in that state. For the Co interstitial, at the interface: its highest hop along [100] moves 4 atoms at once, by 7.8 Å in all, in a cell only 8.8 Å wide, so its barrier may depend on that width. For the Co interstitial, in the perfect crystal: the final single point at its lowest form is magnetic, which lowers it by 0.38 eV in r²SCAN, 0.07 eV in PBEsol and 0.11 eV in RPBE, and it wasn't relaxed in that state. For the Co interstitial, in the perfect crystal: the final single point at its highest point in any direction is magnetic, which lowers it by 0.29 eV in r²SCAN and 0.08 eV in RPBE, and it wasn't relaxed in that state. r²SCAN gives CoSi moments here that are probably that functional's error, and which have moved its values at such interfaces by up to about 30%. So the other methods are the better guide. In the perfect crystal's larger cell, r²SCAN's final single point has forces of up to 0.58 eV/Å, so that form may lie somewhat lower.", "r²SCAN": 0.73, "PBEsol": 1.16, "RPBE": 0.85}], "agreement": {"margin": 0.05, "all methods": {"on_each_member's_sign": {"agree": 6, "disagree": 0}, "on_each_pair's_order": {"agree": 11, "disagree": 2, "too_close_to_tell": 2}}, "PBEsol against r²SCAN": {"on_each_member's_sign": {"agree": 6, "disagree": 0}, "on_each_pair's_order": {"agree": 11, "disagree": 2, "too_close_to_tell": 2}, "mean_difference": -0.228, "mean_absolute_difference_as_percent_of_the_mean_size": 35.1, "mean_absolute_difference_in_changes_between_members_as_percent_of_their_mean_size": 50.5}, "RPBE against r²SCAN": {"on_each_member's_sign": {"agree": 5, "disagree": 0}, "on_each_pair's_order": {"agree": 9, "disagree": 0, "too_close_to_tell": 1}, "mean_difference": -0.076, "mean_absolute_difference_as_percent_of_the_mean_size": 12.5, "mean_absolute_difference_in_changes_between_members_as_percent_of_their_mean_size": 35.2}}}, {"quantity": "activation energy of that mover's dilute flux in the easiest direction less the perfect crystal's, in eV (with the segregation energy counted)", "methods_and_checks": [{"for": ["H as an interstitial", "C as an interstitial", "N as an interstitial", "O as an interstitial"], "about": "r²SCAN forms and saddles in the DFT code, from a learned potential's search, with the other methods as single points on those structures, scaled to their own lattices. They're at 0 K, with one defect in a small periodic cell. Each migration barrier counts from the lowest state in its own cell, so an interface that binds the mover can have a higher one than the crystal and still carry more. A migration barrier leaves out the cost of forming the defect. Antisites weren't sought beside a guest, while one of the host's own defects stands for any small group that was found with that atom less or more. Guests weren't tried inside the liner or cap. This sort missed its lab check, of activation energies along wires' interfaces. Differences between liners or caps were off by 0.39 eV, or 128% of their measured size. Real liners and caps are often amorphous, and ours are crystals."}, {"for": ["the Si interstitial", "the Co interstitial"], "about": "r²SCAN forms and saddles in the DFT code, from a learned potential's search, with the other methods as single points on those structures, scaled to their own lattices. They're at 0 K, with one defect in a small periodic cell. Each migration barrier counts from the lowest state in its own cell, so an interface that binds the mover can have a higher one than the crystal and still carry more. A migration barrier leaves out the cost of forming the defect. Antisites weren't sought beside a guest, while one of the host's own defects stands for any small group that was found with that atom less or more. Guests weren't tried inside the liner or cap. This sort missed its lab check, of activation energies along wires' interfaces. Differences between liners or caps were off by 0.39 eV, or 128% of their measured size. Real liners and caps are often amorphous, and ours are crystals. The perfect crystal's energy, from which a segregation energy counts, is corrected to a cell of 432 sites, by r²SCAN's change there, in every method. "}], "members": [{"member": "H as an interstitial", "note": "For H as an interstitial, at the interface: its lowest form also has Si of the clean cell over 0.7 Å from any site, as when the guest pushes an atom aside or takes its place, or the other material flexes. Its routes don't pass that form, so its barriers assume equilibrium between the forms, and leaving it may take more. For H as an interstitial, at the interface: in r²SCAN, the cell without the defect is magnetic, which may be an artefact. For H as an interstitial, at the interface: the final single point at its lowest form is magnetic, which lowers it by 0.80 eV in r²SCAN, and it wasn't relaxed in that state. For H as an interstitial, at the interface: the final single point at its highest point along [100] is magnetic, which lowers it by 0.59 eV in r²SCAN, and it wasn't relaxed in that state. For H as an interstitial, at the interface: the final single points moved its barrier along [100] by +0.19 eV, or 16%, so another route might be lower at their settings. In RPBE, no value that counts from the lowest state at the interface is given. Another form or spin state lies over 0.05 eV below r²SCAN's lowest there, in that method. r²SCAN gives CoSi moments here that are probably that functional's error, and which have moved its values at such interfaces by up to about 30%. So the other methods are the better guide.", "r²SCAN": -0.76, "PBEsol": -0.77}, {"member": "C as an interstitial", "note": "For C as an interstitial, at the interface: in r²SCAN, the cell without the defect is magnetic, which may be an artefact. For C as an interstitial, at the interface: the final single point at its lowest form is magnetic, which lowers it by 0.58 eV in r²SCAN, and it wasn't relaxed in that state. For C as an interstitial, at the interface: the final single point at its highest point along [100] is magnetic, which lowers it by 0.53 eV in r²SCAN, and it wasn't relaxed in that state. r²SCAN gives CoSi moments here that are probably that functional's error, and which have moved its values at such interfaces by up to about 30%. So the other methods are the better guide.", "r²SCAN": -1.81, "PBEsol": -2.16, "RPBE": -1.63}, {"member": "N as an interstitial", "note": "For N as an interstitial, at the interface: in r²SCAN, the cell without the defect is magnetic, which may be an artefact. For N as an interstitial, at the interface: the final single point at its lowest form is magnetic, which lowers it by 0.63 eV in r²SCAN, and it wasn't relaxed in that state. For N as an interstitial, at the interface: the final single point at its highest point along [100] is magnetic, which lowers it by 0.50 eV in r²SCAN, and it wasn't relaxed in that state. r²SCAN gives CoSi moments here that are probably that functional's error, and which have moved its values at such interfaces by up to about 30%. So the other methods are the better guide.", "r²SCAN": -1.8, "PBEsol": -1.91, "RPBE": -1.82}, {"member": "O as an interstitial", "note": "For O as an interstitial, at the interface: in r²SCAN, the cell without the defect is magnetic, which may be an artefact. For O as an interstitial, at the interface: the final single point at its lowest form is magnetic, which lowers it by 0.80 eV in r²SCAN, and it wasn't relaxed in that state. For O as an interstitial, at the interface: the final single point at its highest point along [100] is magnetic, which lowers it by 0.69 eV in r²SCAN, and it wasn't relaxed in that state. For O as an interstitial, in the perfect crystal: the final single point at its lowest form is magnetic, which lowers it by 0.09 eV in r²SCAN, and it wasn't relaxed in that state. r²SCAN gives CoSi moments here that are probably that functional's error, and which have moved its values at such interfaces by up to about 30%. So the other methods are the better guide.", "r²SCAN": -2.26, "PBEsol": -2.1, "RPBE": -2.14}, {"member": "the Si interstitial", "note": "At the interface its lowest form is Si on Co and what that has displaced, which in r²SCAN is 0.11 eV under the lowest listed one with no antisite. In the perfect crystal its lowest form is Si on Co and what that has displaced, which in r²SCAN is 0.55 eV under the lowest listed one with no antisite. For the Si interstitial, at the interface: its lowest form has an atom on another element's site, and might come apart. For the Si interstitial, at the interface: in r²SCAN, the cell without the defect is magnetic, which may be an artefact. For the Si interstitial, at the interface: the final single point at its lowest form is magnetic, which lowers it by 0.70 eV in r²SCAN, and it wasn't relaxed in that state. For the Si interstitial, at the interface: the final single point at its highest point along [100] is magnetic, which lowers it by 0.60 eV in r²SCAN, and it wasn't relaxed in that state. For the Si interstitial, in the perfect crystal: its lowest form has an atom on another element's site, and might come apart. r²SCAN gives CoSi moments here that are probably that functional's error, and which have moved its values at such interfaces by up to about 30%. So the other methods are the better guide.", "r²SCAN": -5.24, "PBEsol": -5.23, "RPBE": -4.57}, {"member": "the Co interstitial", "note": "For the Co interstitial, at the interface: its route along [100] passes a form with an atom on another element's site, and such routes weren't sought systematically. For the Co interstitial, at the interface: in r²SCAN, the cell without the defect is magnetic, which may be an artefact. For the Co interstitial, at the interface: the final single point at its lowest form is magnetic, which lowers it by 0.62 eV in r²SCAN, and it wasn't relaxed in that state. For the Co interstitial, at the interface: the final single point at its highest point along [100] is magnetic, which lowers it by 0.87 eV in r²SCAN, and it wasn't relaxed in that state. For the Co interstitial, at the interface: its highest hop along [100] moves 4 atoms at once, by 7.8 Å in all, in a cell only 8.8 Å wide, so its barrier may depend on that width. For the Co interstitial, in the perfect crystal: the final single point at its lowest form is magnetic, which lowers it by 0.38 eV in r²SCAN, 0.07 eV in PBEsol and 0.11 eV in RPBE, and it wasn't relaxed in that state. For the Co interstitial, in the perfect crystal: the final single point at its highest point in any direction is magnetic, which lowers it by 0.29 eV in r²SCAN and 0.08 eV in RPBE, and it wasn't relaxed in that state. r²SCAN gives CoSi moments here that are probably that functional's error, and which have moved its values at such interfaces by up to about 30%. So the other methods are the better guide. In the perfect crystal's larger cell, r²SCAN's final single point has forces of up to 0.58 eV/Å, so that form may lie somewhat lower.", "r²SCAN": -3.71, "PBEsol": -3.72, "RPBE": -3.37}], "agreement": {"margin": 0.05, "all methods": {"on_each_member's_sign": {"agree": 6, "disagree": 0}, "on_each_pair's_order": {"agree": 13, "disagree": 2}}, "PBEsol against r²SCAN": {"on_each_member's_sign": {"agree": 6, "disagree": 0}, "on_each_pair's_order": {"agree": 13, "disagree": 1, "too_close_to_tell": 1}, "mean_difference": -0.0517, "mean_absolute_difference_as_percent_of_the_mean_size": 4.2, "mean_absolute_difference_in_changes_between_members_as_percent_of_their_mean_size": 10.2}, "RPBE against r²SCAN": {"on_each_member's_sign": {"agree": 5, "disagree": 0}, "on_each_pair's_order": {"agree": 9, "disagree": 0, "too_close_to_tell": 1}, "mean_difference": 0.258, "mean_absolute_difference_as_percent_of_the_mean_size": 9.0, "mean_absolute_difference_in_changes_between_members_as_percent_of_their_mean_size": 18.2}}}]}